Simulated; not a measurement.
{"reaction": "Ti(N(CH3)2)3Cp + N2H4 → Ti(N(CH3)2)2(NH2NH)Cp + HN(CH3)2", "what": "Protolysis in the gas: the NH2NH of N2H4 takes the place of N(CH3)2 on Ti, and that leaves with its H.", "abbreviations": {"Cp": "cyclopentadienyl, C5H5"}, "about": "One reaction of two uncharged molecules in the gas. The first is a precursor for atomic layer or chemical vapour deposition, a fragment of one or the product of its earlier exchanges, and the other a co-reactant, etchant, by-product or radical that it may meet. Such reactions run where doses overlap, and are only analogues of those on a surface. The reaction was listed by rule, so the same pair may react faster in another way, and its molecules may never have been made. Each is taken as a monomer, though some, such as BH3 and many of Al's, dimerise. Formulas show which atoms are joined, and no multiple bonds.", "method": {"program": "PySCF 2.15.1, in Gaussian basis sets with density fitting. Elements beyond Kr have scalar-relativistic core potentials, and lighter ones no relativity.", "search": "The learned potential OrbMol-v2 searched each molecule's shapes, conformers and spins. It sought the path from random guesses with the bonds half made, and by drawing the free molecules together, and followed each saddle down on both sides. Isomers of one complex are taken to interconvert freely.", "structures": "The lowest few forms of each molecule and the lowest path's saddles were relaxed in ωB97X-D3(BJ), in def2-TZVP with def2-SVP on C and H. So were that path's intermediates, and the reactants' complex and the deepest one where the potential binds them by over 34 kJ/mol, in one whole spin. That functional also gave the harmonic vibrations (by finite differences), the dipoles, the Mayer bond orders and the Hirshfeld charges, whose free atoms are spherical, spin-restricted Hartree–Fock ones.", "energies": "Single points on those structures in def2-TZVPD, with no counterpoise correction. ωB97M-V is the main method, and each molecule has the spin that is lowest in it. Open shells are unrestricted, and so is a singlet saddle, pair's complex or molecule with a partly filled d shell, where ωB97X-D3(BJ) finds that lower. Those states were tested for stability only in that functional, from which the others start. The d⁰ molecules of Cr, Ru and Os were tested too, unless a doubt says otherwise, but are taken as open shells only where all four functionals prefer that by 8 kJ/mol or more, since exact exchange favours it. Other singlet molecules are restricted and untested. r²SCAN has no exact exchange, and usually puts barriers too low. Spin–orbit coupling is left out, but for the levels of free O, OH and halogen atoms, which are from separate first-order PBE0 runs in our DFT code.", "thermal_terms": "Ideal gases at 1 bar, of rigid rotors with unscaled harmonic vibrations, each in one conformer. The entropy of modes under about 100 cm⁻¹ is damped by Grimme's formula. All the methods share these terms.", "rates": "Transition-state theory from the free reactants over each saddle, with Eckart's tunnelling. That is in series with their meeting, as hard spheres 5 Å across, and with the products' parting, by detailed balance with such a meeting (or for a single product, with its falling apart at kT/h). They're forward rates, in the limit of high pressure, with any complex in a steady state. An error of 10 kJ/mol changes one eightfold at 300 °C. The shared entropies' error can be tenfold too, and isn't in the spread."}, "known_errors": ["Against measurements on small molecules, ωB97M-V missed three of our five marks. Its reaction enthalpies are off by 7 kJ/mol on average (8%) in 27 cases with no transition metal, which passed, and by 20 (24%) in 14 with one, which missed. Its 16 rates of abstraction are off threefold on average, which passed. Its 12 other rates are off twentyfold, and their changes between like cases by 106%, which missed. The worst are its only two of transition metals: Ti(NMe2)4 with NH3 is ten million times too slow, for no known reason, and Fe(CO)4 with H2, which changes spin, 20,000 times too fast. Its 20 activation energies are off by 7 kJ/mol (42%), which missed. In that order CCSD(T), which lacks that Ti case, is off by 6%, 16%, elevenfold, eightfold and 21%. Four more cases have no calculated rate. Nearly all the rates are of silanes and germanes, and none is of Mo, W, Ru, Rh or Ir, nor of an exchange between centres, a silylation, an addition to an oxo or a transfer of O.", "In 47 random cases with a rate, most of them small, a separate search from other random starts gave one over ten times higher in 1 (2%), by 300,000 times, and over ten times lower in 2.", "DFT refines only the potential's lowest saddle for a stage, unless that fails. "], "molecules": {"Ti(N(CH3)2)3Cp": {"spin": "singlet", "reacting_bonds": ["Ti–N 1.91 Å, order 1.00"], "dipole_D": 0.39, "symmetry_number": 1}, "N2H4": {"spin": "singlet", "reacting_bonds": ["H–N 1.02 Å, order 0.99"], "dipole_D": 2.04, "symmetry_number": 2}, "Ti(N(CH3)2)2(NH2NH)Cp": {"spin": "singlet", "reacting_bonds": ["Ti–N 1.95 Å, order 0.94; summed over that group's 2 donor atoms, 1.37"], "dipole_D": 2.54, "symmetry_number": 1}, "HN(CH3)2": {"spin": "singlet", "reacting_bonds": ["H–N 1.01 Å, order 0.98"], "dipole_D": 1.07, "symmetry_number": 1}}, "reaction_enthalpy_at_298_K_kJ_mol": {"ωB97M-V": -9.2, "PW6B95-D3(BJ)": -10.6, "PBE0-D3(BJ)": -7.8, "r²SCAN-D4": -11.9, "range": "4.1 kJ/mol, 42% of their mean size", "signs": "agree"}, "of_which_zero_point_kJ_mol": 2.8, "reaction_entropy_at_298_K_J_mol_K": -13.8, "ωB97M-V_reaction_free_energy_at_1_bar_kJ_mol": {"100 °C": -4.7, "200 °C": -4.3, "300 °C": -4.0, "400 °C": -3.9}, "paths": [{"whole_spin": "singlet", "tries": 224, "path": "The lowest found. A lower one may exist.", "stages": [{"saddle_between": "the reactants' complex and the products' complex, by descents on the potential, whose saddle is like this one", "imaginary_mode_cm-1": "1173i", "enthalpy_over_the_free_reactants_at_298_K_kJ_mol": {"ωB97M-V": 65.4, "PW6B95-D3(BJ)": 62.7, "PBE0-D3(BJ)": 61.6, "r²SCAN-D4": 52.9, "range": "12.5 kJ/mol, 21% of their mean size", "signs": "agree"}, "of_which_zero_point_kJ_mol": 2.8, "entropy_at_298_K_J_mol_K": -218.6, "parting": ["Ti–N 2.27 Å, order 0.53", "H–N 1.23 Å, order 0.54"], "forming": ["Ti–N 2.20 Å, order 0.64; summed over that group's 2 donor atoms, 0.70", "H–N 1.33 Å, order 0.40"], "charge_on_the_first_reactants_atoms_e": 0.0, "structure_Å": "Ti 0.00 0.00 0.00; C -0.76 1.20 2.72; H -1.74 1.11 3.24; H -0.09 0.43 3.12; H -0.34 2.19 3.01; N -0.92 1.10 1.29; C -1.78 2.18 0.82; H -2.80 2.08 1.24; H -1.39 3.17 1.13; H -1.87 2.17 -0.27; C -2.89 -0.39 -0.49; H -3.70 0.14 -1.04; H -3.18 -1.47 -0.48; H -2.89 -0.05 0.55; N -1.60 -0.20 -1.14; C -1.65 -0.91 -2.41; H -0.73 -0.78 -2.99; H -2.49 -0.55 -3.03; H -1.81 -2.00 -2.25; C 2.79 1.43 1.06; H 3.31 0.46 1.03; H 3.56 2.21 0.85; H 2.45 1.60 2.10; N 1.71 1.50 0.10; C 1.23 2.87 0.03; H 2.02 3.56 -0.33; H 0.89 3.24 1.01; H 0.37 2.95 -0.66; C 1.19 -1.26 1.62; H 1.69 -0.74 2.44; C -0.15 -1.70 1.61; H -0.88 -1.59 2.41; C -0.40 -2.30 0.35; H -1.35 -2.73 0.02; C 0.79 -2.23 -0.41; H 0.90 -2.56 -1.44; C 1.77 -1.57 0.37; H 2.78 -1.34 0.05; N 1.03 0.32 -1.92; H 1.73 0.92 -1.10; H 1.42 -0.46 -2.43; N 0.48 1.24 -2.87; H -0.49 1.40 -2.62; H 0.97 2.12 -2.80"}], "lowest_complexes_found": [{"what": "the products' complex", "enthalpy_over_the_free_reactants_at_298_K_kJ_mol": {"ωB97M-V": -48.8, "PW6B95-D3(BJ)": -48.1, "PBE0-D3(BJ)": -48.0, "r²SCAN-D4": -50.4, "range": "2.4 kJ/mol, 5% of their mean size", "signs": "agree"}, "entropy_at_298_K_J_mol_K": -184.6, "parting": ["Ti–N 3.99 Å, order 0.03", "H–N 3.15 Å, order 0.00"], "forming": ["Ti–N 1.94 Å, order 0.97; summed over that group's 2 donor atoms, 1.44", "H–N 1.02 Å, order 0.94"], "charge_on_the_first_reactants_atoms_e": -0.05}]}], "rates": {"°C": [100, 200, 300, 400], "log10_rate_constant_cm3_per_molecule_and_s": {"ωB97M-V": [-26.5, -24.4, -23.0, -21.9], "PW6B95-D3(BJ)": [-26.1, -24.1, -22.7, -21.7], "PBE0-D3(BJ)": [-25.9, -24.0, -22.6, -21.6], "r²SCAN-D4": [-24.7, -23.0, -21.8, -21.0], "range": [1.8, 1.4, 1.2, 0.9]}, "ωB97M-V_log10_chance_per_collision": [-17.1, -15.1, -13.7, -12.7], "ωB97M-V_limited_at_300_°C_by": "a saddle", "ωB97M-V_tunnelling_factor_at_the_highest_saddle": [2.7, 1.8, 1.5, 1.3]}, "run_times": ["search over shapes, conformers and spins, with the learned potential OrbMol-v2, 2 runs (34 to 38 atoms): 296 to 346 s each on 16 vCPUs (AMD EPYC).", "ωB97X-D3(BJ) relaxations and vibrations, and single points in four functionals, in PySCF, 2 runs (34 to 38 atoms): 6,086 to 7,321 s each on 16 vCPUs (AMD EPYC).", "search over shapes, conformers and spins, with the learned potential OrbMol-v2, 2 runs (6 to 10 atoms): 16 to 25 s each on 4 vCPUs (AMD EPYC).", "ωB97X-D3(BJ) relaxations and vibrations, and single points in four functionals, in PySCF, 2 runs (6 to 10 atoms): 35 to 95 s each on 4 vCPUs (AMD EPYC).", "search for a reaction's path, with the learned potential OrbMol-v2 (44 atoms): 4,967 s on 16 vCPUs (AMD EPYC).", "ωB97X-D3(BJ) saddle search and vibrations, and single points in four functionals, in PySCF (44 atoms): 11,886 s on 32 vCPUs (Intel Xeon).", "ωB97X-D3(BJ) relaxation of a complex, its vibrations, and single points in four functionals, in PySCF (44 atoms): 14,958 s on 32 vCPUs (AMD EPYC).", "search for a reaction's path, with the learned potential OrbMol-v2 (44 atoms): 3,432 s on 32 vCPUs (AMD EPYC)."]}